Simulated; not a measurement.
{"material": "P6₃/mmc Ti₂AlC(0001) on Cm AlGa₃N₄(010) [wurtzite (11-20)]", "family": "metals on semiconductors and insulators", "design": {"substrate": "AlGa3N4", "film": "Ti2AlC", "fit": 1}, "method": "One abrupt interface between two stoichiometric slabs in vacuum, at 0 K, with the film strained to the substrate. Indices are on the axes of each space group's standard setting. Each crystal was relaxed beforehand in r²SCAN+rVV10 in VASP. The learned potential PET-MAD ranked its faces and endings, and with D3 chose the arrangement, and but for magnetic metals and some other magnets set the film's thinning and inner displacements and each slab's far face, which DFT holds as they are. r²SCAN+rVV10 in our DFT code (PAW, 480 eV, dipole correction) relaxed up to 6 Å on each side of the interface, and the same atoms of each slab alone, for up to three pairs of endings. The values are those of the pair with the highest work of separation less the cost of its two cuts, which is the potential's less what the bare slabs gain in DFT. Band edges are those of the unstrained bulk crystals in HSE06, plus any spin–orbit shift from r²SCAN in VASP, lined up by the atoms' potentials in each slab's middle, and followed to the interface along any field there.", "check_against_measurements": {"summary": "The barriers were compared with published measurements on 249 pairs, whatever face was measured and with a pair's two barriers related by its measured gap, and were 0.45 eV off for electrons and 0.53 for holes (root mean square), with the largest misses on wide gaps. Their differences between two substrates under one metal beat predicting none, though for electrons only narrowly without the gaps of over 5 eV, but those between two metals on one substrate didn't: they were 0.44 eV off against 0.38, though 70% of those measured at 0.2 eV or more had the right sign. The works were compared with those of 62 pairs, mostly from liquid drops on ceramics or glass and then raised by 28% (the median by which the solid metals' calculated surface energies exceed their liquids' measured surface tensions), and were 0.76 J/m² too high on average, most of all on nitrides, SiC and diamond, and their differences were worse than predicting none (1.04 against 0.54 J/m²). The dipole is unchecked. Where two metals' barriers were calculated to differ by 0.65 eV or more, the measured difference was typically a third of that, so a ranking of metals is the calculation's, and may not hold in real contacts. The 25 electron barriers that were calculated at 0.6 eV or less, with 1.5 eV or more for holes, were 0.5 eV too low on average. About a fifth of the library was added after this comparison: most of its magnets, ordered alloys and semimetals, every crystal of over 24 atoms, and those with Pr, Nd or a noble gas. Eleven electron barriers with those metals, seven of them Cr's, were then 0.77 eV off, or 0.43 without Cr on BN, which was 2.2 eV too low. Three more were stopped unfinished.", "properties": {"electron barrier": {"bar": "missed, with an error in a change of substrate of 0.63 eV, against a bar of 0.40 and 1.31 for predicting no change", "least_change_taken_as_resolved": "0.65 eV"}, "hole barrier": {"bar": "missed, with an error in a change of substrate of 0.80 eV, against a bar of 0.40 and 1.71 for predicting no change", "least_change_taken_as_resolved": "0.8 eV"}}, "failed": {"a barrier's change between two metals on one substrate": "an error of 0.44 eV, against a bar of 0.40 and 0.38 for predicting no change", "work of separation": "an error in a change of 1.04 J/m², against a bar of 0.45 and 0.54 for predicting no change"}}, "known_limit": "Against measurements of liquid metals on crystals with a gap, this method's works of separation did worse than predicting no change. They are those of ideal, clean faces, and can be many times the measured ones, above all on diamond, SiC and nitrides. Our DFT code often warns that a k-mesh, which is shifted off Γ, lacks the crystal's symmetry. For 107 bulk crystals with that warning, the HSE06 gaps were within 0.1 eV of VASP's. Its effect on the slabs is untested.", "warnings": ["AlGa₃N₄ is a small ordered cell, which stands for a crystal whose mixed atoms are usually disordered. Its gap and band edges may differ from a random one's by a few tenths of an eV.", "Nothing tests how far the two crystals would react in time, or whether this interface could be grown. Other faces, endings or oxygen contents can give very different values."], "caution": "Some of these results are doubtful; see the notes after them.", "substrate": {"formula": "AlGa3N4", "space_group": "Cm", "lattice_lengths_A": [11.642, 3.161, 5.475], "face": "(010)", "cells_in_the_ending": 1, "outer_planes_before_relaxing": "AlGa₃N₄, AlGa₃N₄ at 1.6 Å", "on_the_relaxed_bare_face": "each element's outermost atom lies at a depth of 0.0 Å for N, 0.2 Å for Ga and 0.3 Å for Al", "hse06_gap_eV": 3.73, "r2scan_rvv10_gap_without_spin_orbit_coupling_eV": 2.87, "spin_orbit_coupling_included": true, "bare_ionisation_energy_eV": 6.68, "bare_electron_affinity_eV": 2.95}, "film": {"formula": "Ti2AlC", "space_group": "P6_3/mmc", "lattice_lengths_A": [3.052, 3.052, 13.682], "face": "(0001)", "cells_in_the_ending": 1, "outer_planes_before_relaxing": "Ti, C at 1.1 Å, Ti at 2.3 Å", "on_the_relaxed_bare_face": "each element's outermost atom lies at a depth of 0.0 Å for Ti, 1.1 Å for C and 4.6 Å for Al", "note": "The lattice lengths are the unstrained crystal's, and the bare levels the strained film's.", "bare_work_function_eV": 4.82}, "fit": "14 cells of Ti₂AlC(0001) on 2 of AlGa₃N₄(010), with [1-100] along [001], in 112.5 Å² and 304 atoms; the film is strained by +3.6% and −3.8% in the plane and +0.2% along its normal", "values": {"electron_barrier_eV": 1.04, "hole_barrier_eV": 2.69, "work_of_separation_J_per_m2": 3.72, "shortest_distance_across_A": 1.94, "interface_dipole_eV": 0.83}, "standard_errors": {}, "definitions": {"electron_barrier_eV": "The substrate's conduction edge less the Fermi level.", "hole_barrier_eV": "The Fermi level less the substrate's valence edge.", "work_of_separation_J_per_m2": "The energy to part the interface into two relaxed slabs, with the film still strained.", "shortest_distance_across_A": "The shortest distance between an atom of the substrate and one of the film.", "interface_dipole_eV": "How far joining raises the film's levels against the substrate's, from where a common vacuum level puts them."}, "search": ["the learned potential PET-MAD, with D3's dispersion, relaxed 32 placings of 2 pairs of endings, and has a work of separation of 4.00 J/m² for this one", "AlGa₃N₄ ends, before relaxing and in one cell of its face, in AlGa₃N₄, AlGa₃N₄ at 1.6 Å", "Ti₂AlC ends, before relaxing and in one cell of its face, in Ti, C at 1.1 Å, Ti at 2.3 Å", "AlGa₃N₄'s indices are on its ordered cell's axes, and its (010) is the (11-20) face of its parent wurtzite"], "other_endings": [], "bonding": "shortest distance across 1.94 Å (Ti–N, the film's atom first); contacts within 1.17 times their covalent radii and 0.7 Å of both atoms' shortest: Ti–N 16.9 per nm² at 1.94–2.51 Å, Ti–Ga 15.1 per nm² at 2.49–2.92 Å, Ti–Al 4.4 per nm² at 2.60–2.85 Å", "structure": {"cell_A": [[5.475, 0.0, 0.0], [0.002, 20.548, 0.0], [0.0, 0.0, 44.8]], "symbols": "Ga Ga Ga Al N N N N Ga Ga Ga Al N N N N Ga Ga Ga Al N N N N Ga Ga Ga Al N N N N Ga Ga Ga Al N N N N Ga Ga Ga Al N N N N Ga Ga Ga Al N N N N Ga Ga Ga Al N N N N Ga Ga Ga Al N N N N Ga Ga Ga Al N N N N Ga Ga Ga Al N N N N Ga Ga Ga Al N N N N Ga Ga Ga Al N N N N Ga Ga Ga Al N N N N Ga Ga Ga Al N N N N Ga Ga Ga Al N N N N Ga Ga Ga Al N N N N Ga Ga Ga Al N N N N Ga Ga Ga Al N N N N Ga Ga Ga Al N N N N Ga Ga Ga Al N N N N Ga Ga Ga Al N N N N Ga Ga Ga Al N N N N Ga Ga Ga Al N N N N Al Ti C Ti Al Ti C Ti Al Ti C Ti Al Ti C Ti Al Ti C Ti Al Ti C Ti Al Ti C Ti Al Ti C Ti Al Ti C Ti Al Ti C Ti Al Ti C Ti Al Ti C Ti Al Ti C Ti Al Ti C Ti Al Ti C Ti Al Ti C Ti Al Ti C Ti Al Ti C Ti Al Ti C Ti Al Ti C Ti Al Ti C Ti Al Ti C Ti Al Ti C Ti Al Ti C Ti Al Ti C Ti Al Ti C Ti Al Ti C Ti Al Ti C Ti", "substrate_atoms": 192, "positions_from_the_learned_potential_A": [[2.54, 5.03, 7.28], [1.08, 2.45, 7.29], [2.56, 20.45, 7.28], [1.09, 7.61, 7.31], [2.76, 3.22, 7.14], [0.88, 0.65, 7.03], [2.71, 8.36, 7.08], [0.9, 5.85, 7.07], [5.45, 10.28, 8.6], [3.67, 7.72, 8.61], [5.46, 5.15, 8.6], [3.66, 2.59, 8.63], [0.04, 8.32, 8.66], [3.65, 5.78, 8.64], [5.44, 3.2, 8.65], [3.65, 0.69, 8.64], [2.73, 5.14, 10.25], [0.92, 2.58, 10.25], [2.74, 0.01, 10.25], [0.92, 7.72, 10.25], [2.78, 3.17, 10.24], [0.9, 0.63, 10.22], [2.71, 8.34, 10.23], [0.91, 5.81, 10.22], [5.48, 10.27, 11.81], [3.65, 7.72, 11.81], [0.01, 5.16, 11.81], [3.65, 2.59, 11.81], [0.04, 8.31, 11.81], [3.65, 5.77, 11.81], [5.44, 3.21, 11.81], [3.66, 0.69, 11.81], [2.74, 5.14, 13.39], [0.91, 2.58, 13.39], [2.75, 0.02, 13.39], [0.92, 7.72, 13.39], [2.78, 3.17, 13.39], [0.91, 0.64, 13.39], [2.7, 8.34, 13.39], [0.92, 5.83, 13.39], [5.48, 10.27, 14.97], [3.65, 7.72, 14.97], [0.01, 5.16, 14.97], [3.65, 2.59, 14.97], [0.04, 8.31, 14.97], [3.65, 5.77, 14.97], [5.44, 3.21, 14.97], [3.66, 0.69, 14.97], [2.74, 5.14, 16.55], [0.91, 2.58, 16.55], [2.75, 0.02, 16.55], [0.92, 7.72, 16.55], [2.78, 3.17, 16.55], [0.91, 0.64, 16.55], [2.7, 8.34, 16.55], [0.92, 5.83, 16.55], [5.48, 10.27, 18.13], [3.65, 7.72, 18.13], [0.01, 5.16, 18.13], [3.65, 2.59, 18.13], [0.04, 8.31, 18.13], [3.65, 5.77, 18.13], [5.44, 3.21, 18.13], [3.66, 0.69, 18.13], [2.74, 5.15, 19.73], [0.91, 2.6, 19.7], [2.72, 0.03, 19.7], [0.92, 7.73, 19.74], [2.77, 3.19, 19.71], [0.91, 0.67, 19.7], [2.72, 8.33, 19.73], [0.91, 5.83, 19.73], [0.07, 10.26, 21.31], [3.68, 7.71, 21.28], [5.48, 5.13, 21.28], [3.62, 2.62, 21.26], [0.07, 8.3, 21.39], [3.65, 5.76, 21.39], [5.42, 3.18, 21.31], [3.62, 0.72, 21.34], [2.74, 5.19, 23.0], [0.85, 2.5, 22.88], [2.71, 0.08, 22.91], [0.94, 7.66, 22.99], [2.71, 3.19, 22.84], [0.84, 0.56, 22.84], [2.7, 8.34, 22.82], [0.9, 5.77, 22.86], [5.44, 10.46, 24.34], [3.69, 7.99, 24.41], [0.25, 4.96, 24.44], [3.55, 2.53, 24.33], [0.22, 7.96, 24.79], [3.22, 6.05, 24.85], [5.34, 3.0, 24.45], [3.22, 0.69, 24.86], [2.54, 15.3, 7.28], [1.08, 12.72, 7.29], [2.56, 10.17, 7.28], [1.09, 17.89, 7.31], [2.76, 13.49, 7.14], [0.88, 10.92, 7.03], [2.71, 18.64, 7.08], [0.9, 16.13, 7.07], [5.45, 0.0, 8.6], [3.67, 17.99, 8.61], [5.46, 15.43, 8.6], [3.67, 12.86, 8.63], [0.04, 18.6, 8.66], [3.65, 16.06, 8.64], [5.44, 13.48, 8.65], [3.65, 10.96, 8.64], [2.73, 15.41, 10.25], [0.92, 12.86, 10.25], [2.74, 10.29, 10.25], [0.92, 17.99, 10.25], [2.78, 13.45, 10.24], [0.9, 10.91, 10.22], [2.71, 18.61, 10.23], [0.91, 16.09, 10.22], [5.48, 20.55, 11.81], [3.65, 17.99, 11.81], [0.01, 15.43, 11.81], [3.65, 12.86, 11.81], [0.04, 18.59, 11.81], [3.65, 16.05, 11.81], [5.44, 13.48, 11.81], [3.66, 10.96, 11.81], [2.74, 15.41, 13.39], [0.92, 12.86, 13.39], [2.75, 10.29, 13.39], [0.92, 18.0, 13.39], [2.78, 13.45, 13.39], [0.91, 10.91, 13.39], [2.7, 18.62, 13.39], [0.92, 16.1, 13.39], [5.48, 20.55, 14.97], [3.65, 17.99, 14.97], [0.01, 15.43, 14.97], [3.65, 12.86, 14.97], [0.04, 18.59, 14.97], [3.65, 16.05, 14.97], [5.44, 13.48, 14.97], [3.66, 10.96, 14.97], [2.74, 15.41, 16.55], [0.92, 12.86, 16.55], [2.75, 10.29, 16.55], [0.92, 18.0, 16.55], [2.78, 13.45, 16.55], [0.91, 10.91, 16.55], [2.7, 18.62, 16.55], [0.92, 16.1, 16.55], [5.48, 20.55, 18.13], [3.65, 17.99, 18.13], [0.01, 15.43, 18.13], [3.65, 12.86, 18.13], [0.04, 18.59, 18.13], [3.65, 16.05, 18.13], [5.44, 13.48, 18.13], [3.66, 10.96, 18.13], [2.74, 15.41, 19.71], [0.93, 12.85, 19.72], [2.77, 10.28, 19.71], [0.91, 17.98, 19.63], [2.8, 13.46, 19.7], [0.94, 10.9, 19.72], [2.67, 18.63, 19.68], [0.92, 16.09, 19.72], [5.42, 0.03, 21.22], [3.62, 18.02, 21.22], [5.46, 15.39, 21.26], [3.7, 12.84, 21.22], [5.43, 18.64, 21.1], [3.66, 16.08, 21.35], [0.01, 13.46, 21.37], [3.73, 10.95, 21.29], [2.69, 15.42, 22.87], [1.0, 12.91, 23.0], [2.91, 10.31, 22.93], [0.83, 18.03, 22.56], [2.81, 13.5, 22.7], [1.06, 10.95, 22.87], [2.56, 18.7, 22.7], [0.96, 16.17, 22.73], [0.29, 20.14, 24.4], [3.26, 18.19, 24.37], [0.33, 16.41, 24.48], [3.79, 13.5, 24.25], [5.18, 18.3, 24.03], [3.11, 15.15, 24.96], [0.12, 13.46, 24.79], [3.0, 12.18, 25.26], [3.11, 0.48, 37.77], [2.15, 1.95, 35.53], [1.23, 0.48, 34.37], [3.05, 0.48, 33.23], [2.11, 1.95, 30.97], [3.06, 0.49, 28.76], [1.24, 0.5, 27.61], [2.21, 1.94, 26.49], [3.11, 3.42, 37.77], [2.15, 4.89, 35.53], [1.23, 3.42, 34.37], [3.05, 3.42, 33.23], [2.11, 4.89, 30.97], [3.06, 3.46, 28.75], [1.27, 3.44, 27.58], [2.29, 4.93, 26.37], [0.37, 1.95, 37.77], [4.89, 3.42, 35.53], [3.97, 1.95, 34.37], [0.31, 1.95, 33.23], [4.85, 3.42, 30.97], [0.33, 1.97, 28.74], [3.98, 2.0, 27.64], [4.97, 3.46, 26.44], [3.11, 6.35, 37.77], [2.15, 7.82, 35.53], [1.23, 6.35, 34.37], [3.05, 6.35, 33.23], [2.11, 7.82, 30.97], [3.04, 6.36, 28.71], [1.23, 6.34, 27.54], [2.0, 7.8, 26.36], [0.37, 4.88, 37.77], [4.89, 6.35, 35.53], [3.97, 4.88, 34.37], [0.31, 4.89, 33.23], [4.85, 6.36, 30.97], [0.34, 4.91, 28.72], [4.0, 4.91, 27.59], [4.82, 6.4, 26.36], [3.11, 9.29, 37.77], [2.15, 10.76, 35.53], [1.23, 9.29, 34.37], [3.05, 9.29, 33.23], [2.12, 10.76, 30.97], [3.02, 9.27, 28.71], [1.22, 9.27, 27.57], [2.21, 10.83, 26.38], [0.38, 7.82, 37.77], [4.89, 9.29, 35.53], [3.97, 7.82, 34.37], [0.31, 7.82, 33.23], [4.85, 9.29, 30.97], [0.29, 7.8, 28.72], [3.93, 7.81, 27.59], [4.9, 9.21, 26.44], [3.11, 12.22, 37.77], [2.15, 13.69, 35.53], [1.23, 12.22, 34.37], [3.05, 12.23, 33.23], [2.12, 13.7, 30.97], [3.03, 12.22, 28.74], [1.21, 12.2, 27.57], [2.03, 13.66, 26.29], [0.38, 10.76, 37.77], [4.89, 12.23, 35.53], [3.97, 10.76, 34.37], [0.31, 10.76, 33.23], [4.85, 12.23, 30.97], [0.3, 10.74, 28.71], [3.95, 10.73, 27.6], [4.79, 12.19, 26.38], [3.11, 15.16, 37.77], [2.15, 16.63, 35.53], [1.23, 15.16, 34.37], [3.05, 15.16, 33.23], [2.12, 16.63, 30.97], [3.05, 15.15, 28.69], [1.23, 15.14, 27.54], [2.28, 16.54, 26.36], [0.38, 13.69, 37.77], [4.89, 15.16, 35.53], [3.97, 13.69, 34.37], [0.32, 13.69, 33.23], [4.85, 15.16, 30.97], [0.31, 13.68, 28.7], [3.94, 13.66, 27.59], [4.82, 15.08, 26.37], [3.11, 18.09, 37.77], [2.15, 19.56, 35.53], [1.23, 18.09, 34.37], [3.05, 18.1, 33.23], [2.12, 19.57, 30.97], [3.08, 18.09, 28.68], [1.29, 18.11, 27.5], [2.22, 19.68, 26.41], [0.38, 16.63, 37.77], [4.89, 18.1, 35.53], [3.97, 16.63, 34.37], [0.32, 16.63, 33.23], [4.85, 18.1, 30.97], [0.35, 16.63, 28.67], [4.02, 16.63, 27.54], [5.0, 18.12, 26.34], [0.38, 19.56, 37.77], [4.89, 0.48, 35.53], [3.97, 19.56, 34.37], [0.32, 19.56, 33.23], [4.85, 0.49, 30.97], [0.35, 19.56, 28.7], [4.01, 19.57, 27.56], [4.8, 0.55, 26.49]], "relaxed_positions_A": [[2.54, 5.03, 7.28], [1.08, 2.45, 7.29], [2.56, 20.45, 7.28], [1.09, 7.61, 7.31], [2.76, 3.22, 7.14], [0.88, 0.65, 7.03], [2.71, 8.36, 7.08], [0.9, 5.85, 7.07], [5.45, 10.28, 8.6], [3.67, 7.72, 8.61], [5.46, 5.15, 8.6], [3.66, 2.59, 8.63], [0.04, 8.32, 8.66], [3.65, 5.78, 8.64], [5.44, 3.2, 8.65], [3.65, 0.69, 8.64], [2.73, 5.14, 10.25], [0.92, 2.58, 10.25], [2.74, 0.01, 10.25], [0.92, 7.72, 10.25], [2.78, 3.17, 10.24], [0.9, 0.63, 10.22], [2.71, 8.34, 10.23], [0.91, 5.81, 10.22], [5.48, 10.27, 11.81], [3.65, 7.72, 11.81], [0.01, 5.16, 11.81], [3.65, 2.59, 11.81], [0.04, 8.31, 11.81], [3.65, 5.77, 11.81], [5.44, 3.21, 11.81], [3.66, 0.69, 11.81], [2.74, 5.14, 13.39], [0.91, 2.58, 13.39], [2.75, 0.02, 13.39], [0.92, 7.72, 13.39], [2.78, 3.17, 13.39], [0.91, 0.64, 13.39], [2.7, 8.34, 13.39], [0.92, 5.83, 13.39], [5.48, 10.27, 14.97], [3.65, 7.72, 14.97], [0.01, 5.16, 14.97], [3.65, 2.59, 14.97], [0.04, 8.31, 14.97], [3.65, 5.77, 14.97], [5.44, 3.21, 14.97], [3.66, 0.69, 14.97], [2.74, 5.14, 16.55], [0.91, 2.58, 16.55], [2.75, 0.02, 16.55], [0.92, 7.72, 16.55], [2.78, 3.17, 16.55], [0.91, 0.64, 16.55], [2.7, 8.34, 16.55], [0.92, 5.83, 16.55], [5.48, 10.27, 18.13], [3.65, 7.72, 18.13], [0.01, 5.16, 18.13], [3.65, 2.59, 18.13], [0.04, 8.31, 18.13], [3.65, 5.77, 18.13], [5.44, 3.21, 18.13], [3.66, 0.69, 18.13], [2.74, 5.15, 19.74], [0.91, 2.6, 19.71], [2.72, 0.03, 19.72], [0.92, 7.73, 19.75], [2.77, 3.19, 19.7], [0.9, 0.67, 19.7], [2.72, 8.32, 19.72], [0.91, 5.82, 19.73], [0.09, 10.27, 21.33], [3.68, 7.71, 21.3], [5.48, 5.14, 21.3], [3.62, 2.62, 21.28], [0.07, 8.3, 21.39], [3.65, 5.76, 21.37], [5.42, 3.18, 21.31], [3.62, 0.71, 21.34], [2.76, 5.18, 23.02], [0.84, 2.51, 22.9], [2.71, 0.08, 22.95], [0.94, 7.68, 23.03], [2.7, 3.18, 22.83], [0.84, 0.57, 22.85], [2.71, 8.32, 22.82], [0.9, 5.77, 22.88], [5.32, 10.51, 24.31], [3.66, 7.97, 24.45], [0.22, 5.01, 24.48], [3.54, 2.55, 24.36], [0.22, 8.01, 24.81], [3.35, 5.9, 24.81], [5.34, 3.0, 24.48], [3.23, 0.68, 24.85], [2.54, 15.3, 7.28], [1.08, 12.72, 7.29], [2.56, 10.17, 7.28], [1.09, 17.89, 7.31], [2.76, 13.49, 7.14], [0.88, 10.92, 7.03], [2.71, 18.64, 7.08], [0.9, 16.13, 7.07], [5.45, 0.0, 8.6], [3.67, 17.99, 8.61], [5.46, 15.43, 8.6], [3.67, 12.86, 8.63], [0.04, 18.6, 8.66], [3.65, 16.06, 8.64], [5.44, 13.48, 8.65], [3.65, 10.96, 8.64], [2.73, 15.41, 10.25], [0.92, 12.86, 10.25], [2.74, 10.29, 10.25], [0.92, 17.99, 10.25], [2.78, 13.45, 10.24], [0.9, 10.91, 10.22], [2.71, 18.61, 10.23], [0.91, 16.09, 10.22], [5.48, 20.55, 11.81], [3.65, 17.99, 11.81], [0.01, 15.43, 11.81], [3.65, 12.86, 11.81], [0.04, 18.59, 11.81], [3.65, 16.05, 11.81], [5.44, 13.48, 11.81], [3.66, 10.96, 11.81], [2.74, 15.41, 13.39], [0.92, 12.86, 13.39], [2.75, 10.29, 13.39], [0.92, 18.0, 13.39], [2.78, 13.45, 13.39], [0.91, 10.91, 13.39], [2.7, 18.62, 13.39], [0.92, 16.1, 13.39], [5.48, 20.55, 14.97], [3.65, 17.99, 14.97], [0.01, 15.43, 14.97], [3.65, 12.86, 14.97], [0.04, 18.59, 14.97], [3.65, 16.05, 14.97], [5.44, 13.48, 14.97], [3.66, 10.96, 14.97], [2.74, 15.41, 16.55], [0.92, 12.86, 16.55], [2.75, 10.29, 16.55], [0.92, 18.0, 16.55], [2.78, 13.45, 16.55], [0.91, 10.91, 16.55], [2.7, 18.62, 16.55], [0.92, 16.1, 16.55], [5.48, 20.55, 18.13], [3.65, 17.99, 18.13], [0.01, 15.43, 18.13], [3.65, 12.86, 18.13], [0.04, 18.59, 18.13], [3.65, 16.05, 18.13], [5.44, 13.48, 18.13], [3.66, 10.96, 18.13], [2.74, 15.41, 19.73], [0.93, 12.84, 19.74], [2.78, 10.28, 19.72], [0.91, 17.98, 19.65], [2.79, 13.46, 19.69], [0.95, 10.9, 19.71], [2.67, 18.63, 19.67], [0.92, 16.09, 19.71], [5.43, 0.03, 21.23], [3.61, 18.02, 21.24], [5.47, 15.39, 21.27], [3.7, 12.83, 21.24], [5.42, 18.64, 21.11], [3.66, 16.09, 21.34], [0.01, 13.47, 21.36], [3.74, 10.95, 21.26], [2.7, 15.43, 22.89], [1.0, 12.89, 23.04], [2.96, 10.32, 22.97], [0.8, 18.04, 22.6], [2.81, 13.52, 22.7], [1.07, 10.94, 22.88], [2.55, 18.7, 22.71], [0.96, 16.18, 22.73], [0.26, 20.17, 24.42], [3.22, 18.18, 24.41], [0.35, 16.34, 24.51], [3.77, 13.5, 24.27], [5.16, 18.3, 24.09], [3.14, 15.23, 24.93], [0.12, 13.46, 24.77], [3.0, 12.2, 25.29], [3.05, 0.5, 37.8], [2.09, 1.97, 35.56], [1.17, 0.5, 34.4], [2.99, 0.5, 33.26], [2.06, 1.97, 31.0], [3.03, 0.5, 28.77], [1.21, 0.53, 27.61], [2.17, 1.96, 26.49], [3.05, 3.44, 37.8], [2.09, 4.91, 35.56], [1.18, 3.44, 34.4], [2.99, 3.44, 33.26], [2.06, 4.91, 31.0], [3.03, 3.46, 28.78], [1.24, 3.47, 27.59], [2.26, 4.94, 26.41], [0.32, 1.97, 37.8], [4.83, 3.44, 35.56], [3.91, 1.97, 34.4], [0.26, 1.97, 33.26], [4.79, 3.44, 31.0], [0.31, 1.99, 28.76], [3.94, 2.02, 27.65], [4.93, 3.48, 26.48], [3.06, 6.37, 37.8], [2.09, 7.84, 35.56], [1.18, 6.37, 34.4], [2.99, 6.37, 33.26], [2.06, 7.84, 31.0], [3.01, 6.38, 28.75], [1.2, 6.36, 27.56], [1.97, 7.84, 26.41], [0.32, 4.9, 37.8], [4.83, 6.37, 35.56], [3.91, 4.9, 34.4], [0.26, 4.91, 33.26], [4.79, 6.38, 31.0], [0.31, 4.92, 28.75], [3.97, 4.92, 27.63], [4.81, 6.4, 26.43], [3.06, 9.31, 37.8], [2.09, 10.78, 35.56], [1.18, 9.31, 34.4], [3.0, 9.31, 33.26], [2.06, 10.78, 31.0], [2.99, 9.29, 28.74], [1.18, 9.3, 27.58], [2.16, 10.86, 26.42], [0.32, 7.84, 37.8], [4.83, 9.31, 35.56], [3.91, 7.84, 34.4], [0.26, 7.84, 33.26], [4.8, 9.31, 31.0], [0.26, 7.82, 28.76], [3.89, 7.83, 27.62], [4.86, 9.23, 26.46], [3.06, 12.24, 37.8], [2.09, 13.71, 35.56], [1.18, 12.24, 34.4], [3.0, 12.24, 33.26], [2.06, 13.71, 31.0], [3.01, 12.24, 28.78], [1.18, 12.23, 27.59], [2.05, 13.67, 26.36], [0.32, 10.77, 37.8], [4.83, 12.24, 35.56], [3.91, 10.77, 34.4], [0.26, 10.78, 33.26], [4.8, 12.25, 31.0], [0.27, 10.77, 28.74], [3.92, 10.75, 27.61], [4.77, 12.23, 26.43], [3.06, 15.18, 37.8], [2.09, 16.65, 35.56], [1.18, 15.18, 34.4], [3.0, 15.18, 33.26], [2.06, 16.65, 31.0], [3.03, 15.18, 28.72], [1.2, 15.17, 27.56], [2.24, 16.55, 26.41], [0.32, 13.71, 37.8], [4.83, 15.18, 35.56], [3.91, 13.71, 34.4], [0.26, 13.71, 33.26], [4.8, 15.18, 31.0], [0.29, 13.71, 28.73], [3.91, 13.69, 27.62], [4.79, 15.1, 26.41], [3.06, 18.11, 37.8], [2.1, 19.58, 35.56], [1.18, 18.11, 34.4], [3.0, 18.12, 33.26], [2.06, 19.59, 31.0], [3.06, 18.12, 28.69], [1.27, 18.12, 27.52], [2.18, 19.69, 26.44], [0.32, 16.65, 37.8], [4.83, 18.12, 35.56], [3.91, 16.65, 34.4], [0.26, 16.65, 33.26], [4.8, 18.12, 31.0], [0.31, 16.65, 28.7], [4.01, 16.66, 27.55], [4.99, 18.14, 26.39], [0.32, 19.58, 37.8], [4.83, 0.5, 35.56], [3.91, 19.58, 34.4], [0.26, 19.58, 33.26], [4.79, 0.5, 31.0], [0.32, 19.58, 28.72], [3.99, 19.59, 27.57], [4.77, 0.57, 26.51]], "largest_force_eV_per_A": 0.075}, "notes_on_the_results": {"warnings": ["The joined cell has rearranged, moving an atom of N in AlGa₃N₄ by 1.6 Å, and another search could end elsewhere.", "The crystals have begun to react or mix, and the values include that. These atoms have lost at least half of their shortest bonds to their own crystal, and are bonded to the other: 1 Ga of AlGa₃N₄ (from N to Ti) and 2 N of AlGa₃N₄ (from Ga to Ti)."]}, "run_times": ["structure search with the learned potential PET-MAD and D3 (304 atoms): 831 s on 16 vCPUs (AMD EPYC).", "r²SCAN+rVV10 potentials and edges of a bulk crystal in our DFT code (8 atoms): 8 s on 16 vCPUs (Intel Xeon).", "HSE06 band edges of a bulk crystal in our DFT code (8 atoms): 14 s on 16 vCPUs (Intel Xeon).", "r²SCAN+rVV10 relaxation of a slab in our DFT code (304 atoms): 1,236 s on 60 vCPUs (Intel Xeon).", "r²SCAN+rVV10 single point of a slab in our DFT code (304 atoms): 502 s on 60 vCPUs (Intel Xeon).", "r²SCAN+rVV10 relaxation of a slab in our DFT code, 2 runs (112 to 192 atoms): 287 to 499 s each on 16 vCPUs (Intel Xeon).", "r²SCAN+rVV10 single point of a slab in our DFT code, 2 runs (112 to 192 atoms): 102 to 183 s each on 16 vCPUs (Intel Xeon)."]}